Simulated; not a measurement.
{"series": "Thermal ALD on Rh(111) with chd", "what_changes": "the metal's precursor", "about": "These values are gathered from the members' own records, and the series may have further members that aren't given here. A pair of members is compared in the methods that have both. The methods disagree on it if two put it in opposite orders, each by more than any stated margin, and it's otherwise too close to tell if one is within that margin. Signs are counted likewise. A percentage is null where the mean size is within the margin. Agreement between methods doesn't show that they're right.", "quantities": [{"quantity": "the lowest temperature at which the film grows, limited or not, in K", "methods_and_checks": ["Our own mean-field simulations of thermal ALD on one face of the film, every 25 °C from 50 to 650 °C, with rate constants from plane-wave DFT: rev-vdW-DF2's structures and vibrations, and each functional's single points. Doses are 10 Pa of the precursor for 2 s and 100 Pa of each co-reactant for 10 s. optB88-vdW is close kin to rev-vdW-DF2, and RPBE has no dispersion, which can give a molecule a false barrier to landing. The model has only the film's own surface and buries free carbon only where a quantity says so, so it can miss the decomposition that ends a real window. It assumes that by-products never return, so that an uphill cycle can run, that a dose of Si or B limits itself, and that just one layer of a compound film can react in a cycle, and mixes freely. It also assumes that H and a co-reactant's own species don't crowd the precursor's, though in DFT's layers they do. Many windows rest on that, so a note gives rev-vdW-DF2's value with shared crowding where it differs. Each cycle has its own list of steps, whose choice can change a carbon-bearing precursor's growth hundreds of times, and decide whether there is any. A full layer can jam, since a step's products need their whole size in it, which can give a false lack of growth. Growth can be very sensitive to those sizes: making one residue 7% smaller cut one cycle's a hundredfold, and giving fragments that differ only in H their own sizes, in place of one, moved some onsets by over 200 K, in several functionals alike. Growth counts as the film's where it's near its composition, the precursor doesn't go on depositing with its residues, and no one foreign solid stays favoured, with over one atom a nm² of its foreign elements on the face, through all the doses (in unlimited growth, the precursor's) of the last cycle, or of most of the last ones where they swing. One usually is after some dose, so a real film may be impure. Growth doesn't count as self-limited where a longer dose of the precursor, or of a co-reactant with Al or Zn, was found to raise the deposit steeply, to several layers. All four functionals put every checked deposition from a halide, a carbonyl or RuO4 too far uphill, by about half of its enthalpy's mean size, so a lack of growth, or etching, may be false even where they agree. This model missed our pass mark against published processes (70% of each outcome right, and temperatures within 50 K, better than guessing their median and 75% in order). So did an earlier version, whose cases guided its changes. It ran at its own doses, on flat faces, and is fitted to no case, but wasn't built blind to any. Growth counted, self-limited or not, at any temperature that the paper tried, unless one foreign solid stayed favoured. The figures are rev-vdW-DF2's. Its new cases are too few for a pass. Of 6 processes that grew the metal, it grew it in 3, but all of those are just old cases with one more dose. In 6 that grew an oxide or a nitride, it grew no metal, but nothing else either. For 7 precursors, its temperatures of decomposition were a mean 219 K from the published ones (42% of the absolute temperature; +162 K with its sign), or 120 K (23%; +40 K) if their carbon can become graphite, against 85 K for guessing their median. Many of the published ones are only upper bounds, and one is disputed. On the old cases, which are no test of the changes, it grew the metal in 19 of the 24 that did (RPBE in 4, and rev-vdW-DF2 in 2 if every adsorbate crowds every other), and wrongly in 3 of the 11 that didn't. It was off by 78 K (16%; +58 K) in 18 lowest reported temperatures of growth, against 47 K for guessing, and by 267 K (50%; +255 K) in 8 of decomposition, or 126 K (24%; +37 K) with graphite, against 86 K. Temperatures outside 50 to 650 °C count as those ends, and without graphite 9 of the 15 precursors didn't decompose below 650 °C. Most of the processes that grew the metal burn the ligands of Ru, Rh or Ir, and none confirms the model's growth from a chloride, or of a silicide or an aluminide. The model also missed our pass mark on published processes for Co, Cu, Ni, Pt, W and four nitrides, with no silicide or aluminide among them. They were listed beforehand, but the model was then changed after runs on closely related cycles, and a few weren't calculated. In rev-vdW-DF2 it grew the metal in 13 of 15 that did (7 if every adsorbate crowds every other, and 4 in RPBE), though two of those were only a Cu precursor's own decomposition. The count stayed at 13 until more of nitrogen's steps were added, which made it 14, but that came after these results had been seen, so the gain is no test. It grew the metal in just 2 of 12 more that had been set aside as poorer tests. It grew a conducting nitride in 2 of 10 that did, and only from 450 °C. Of 28 that gave an oxide, another nitride or nothing, it wrongly grew the conductor in 11 (4 with that crowding), and nothing in 14. With O₂ or O₃ as the only co-reactant, all 12 processes of Co, Cu, Ni and W really gave oxides, but it gave the metal in 7. It was off by a mean 122 K (23% of the absolute temperature; +89 K with its sign) in 11 lowest reported temperatures of growth, most of all on the nitrides, against 79 K for guessing their median. In 11 temperatures of decomposition, many only bounds and none on Cu or Ni, it was off by 264 K (51%; +264 K), or 135 K (26%; +84 K) with graphite, against 66 K. Those figures count as 650 °C the 2 that didn't grow below that, and the 7 that didn't decompose (1 with graphite)."], "members": [{"member": "Rh(C2H4)2(acac)", "note": "None up to 923 K in rev-vdW-DF2, optB88-vdW and RPBE. The cycles already deposit from 398 K in rev-vdW-DF2 (solid C), 423 K in r²SCAN+rVV10 (solid C) and 398 K in optB88-vdW (solid C), and only the favouring of that solid keeps this from counting. How much of it would form wasn't calculated. The precursor's carbon has no sink in the model's main runs, so any that stays shuts the face, and limits the growth by assumption. A lack of deposition by the precursor alone, or a window's upper end, is therefore no sign that it's stable. In the other limit, if its carbon can also become graphite with no barrier, which may be too easy, the precursor alone first goes on depositing at 150 °C in rev-vdW-DF2. Only bare C atoms and chains become graphite, so any other fragments can jam the face, and delay that by over 100 K.", "r²SCAN+rVV10": 498.0}, {"member": "Rh(C2H4)2Cp", "note": "None up to 923 K in rev-vdW-DF2, r²SCAN+rVV10, optB88-vdW and RPBE. How much of it would form wasn't calculated. The precursor's carbon has no sink in the model's main runs, so any that stays shuts the face, and limits the growth by assumption. A lack of deposition by the precursor alone, or a window's upper end, is therefore no sign that it's stable. In the other limit, if its carbon can also become graphite with no barrier, which may be too easy, the precursor alone first goes on depositing at 350 °C in rev-vdW-DF2. Only bare C atoms and chains become graphite, so any other fragments can jam the face, and delay that by over 100 K."}, {"member": "Rh(CH2CHCH2)(CO)2", "note": "None up to 923 K in rev-vdW-DF2 and RPBE. How much of it would form wasn't calculated. The precursor's carbon has no sink in the model's main runs, so any that stays shuts the face, and limits the growth by assumption. A lack of deposition by the precursor alone, or a window's upper end, is therefore no sign that it's stable. In the other limit, if its carbon can also become graphite with no barrier, which may be too easy, the precursor alone first goes on depositing at 200 °C in rev-vdW-DF2. Only bare C atoms and chains become graphite, so any other fragments can jam the face, and delay that by over 100 K. At 200 °C in rev-vdW-DF2 the cycles don't settle, but swing, and their mean is given. Such swings need the model's uniform layer, and may not be real.", "r²SCAN+rVV10": 398.0, "optB88-vdW": 348.0}, {"member": "Rh(CH2CHCH2)3", "note": "None up to 923 K in optB88-vdW and RPBE. Perhaps lower in rev-vdW-DF2 and r²SCAN+rVV10. With shared crowding, none. How much of it would form wasn't calculated. At 75 °C rev-vdW-DF2 favours solid C after Rh(CH2CHCH2)3, by 0.43 eV an atom. The model keeps such atoms on top, for another dose to remove, so a real film may be less pure, or that solid. As the precursor lands, a ligand already lets go of much of its hold on the metal, so its binding includes that, and its first barriers aren't those of the whole molecule. Whether a search finds such a form is partly chance, and can make similar precursors' binding differ by over 2 eV. The precursor's carbon has no sink in the model's main runs, so any that stays shuts the face, and limits the growth by assumption. A lack of deposition by the precursor alone, or a window's upper end, is therefore no sign that it's stable. In the other limit, if its carbon can also become graphite with no barrier, which may be too easy, the precursor alone first goes on depositing at 175 °C in rev-vdW-DF2. Only bare C atoms and chains become graphite, so any other fragments can jam the face, and delay that by over 100 K. ", "r²SCAN+rVV10": 323.0}, {"member": "Rh(CH2CHCHCH2)Cp", "note": "None up to 923 K in rev-vdW-DF2 and RPBE. Perhaps lower in r²SCAN+rVV10 and optB88-vdW. How much of it would form wasn't calculated. As the precursor lands, a ligand already lets go of much of its hold on the metal, so its binding includes that, and its first barriers aren't those of the whole molecule. Whether a search finds such a form is partly chance, and can make similar precursors' binding differ by over 2 eV. The precursor's carbon has no sink in the model's main runs, so any that stays shuts the face, and limits the growth by assumption. A lack of deposition by the precursor alone, or a window's upper end, is therefore no sign that it's stable. In the other limit, if its carbon can also become graphite with no barrier, which may be too easy, the precursor alone first goes on depositing at 450 °C in rev-vdW-DF2. Only bare C atoms and chains become graphite, so any other fragments can jam the face, and delay that by over 100 K. ", "r²SCAN+rVV10": 323.0, "optB88-vdW": 323.0}, {"member": "Rh(EtCp)(CO)2", "note": "None up to 923 K in rev-vdW-DF2, r²SCAN+rVV10, optB88-vdW and RPBE. How much of it would form wasn't calculated. The precursor's carbon has no sink in the model's main runs, so any that stays shuts the face, and limits the growth by assumption. A lack of deposition by the precursor alone, or a window's upper end, is therefore no sign that it's stable. In the other limit, if its carbon can also become graphite with no barrier, which may be too easy, the precursor alone first goes on depositing at 325 °C in rev-vdW-DF2. Only bare C atoms and chains become graphite, so any other fragments can jam the face, and delay that by over 100 K. Growth counts as self-limited at 125 °C in RPBE, though it's unlimited at a lower temperature. Only thresholds tell the two apart, so it may still rise in step with the dose."}, {"member": "Rh(EtCp)(chd)", "note": "None up to 923 K in rev-vdW-DF2, r²SCAN+rVV10, optB88-vdW and RPBE. The cycles already deposit from 873 K in optB88-vdW (solid C), and only the favouring of that solid keeps this from counting. How much of it would form wasn't calculated. The precursor's carbon has no sink in the model's main runs, so any that stays shuts the face, and limits the growth by assumption. A lack of deposition by the precursor alone, or a window's upper end, is therefore no sign that it's stable. In the other limit, if its carbon can also become graphite with no barrier, which may be too easy, the precursor alone first goes on depositing at 325 °C in rev-vdW-DF2. Only bare C atoms and chains become graphite, so any other fragments can jam the face, and delay that by over 100 K."}, {"member": "Rh(EtCp)(cod)", "note": "None up to 923 K in rev-vdW-DF2, r²SCAN+rVV10, optB88-vdW and RPBE. The precursor's carbon has no sink in the model's main runs, so any that stays shuts the face, and limits the growth by assumption. A lack of deposition by the precursor alone, or a window's upper end, is therefore no sign that it's stable. In the other limit, if its carbon can also become graphite with no barrier, which may be too easy, the precursor alone first goes on depositing at 325 °C in rev-vdW-DF2. Only bare C atoms and chains become graphite, so any other fragments can jam the face, and delay that by over 100 K."}, {"member": "Rh(Me-amd)(CO)2", "note": "None up to 923 K in rev-vdW-DF2, r²SCAN+rVV10 and optB88-vdW. The cycles already deposit from 548 K in rev-vdW-DF2 (solid C), 898 K in r²SCAN+rVV10 (solid C) and 548 K in optB88-vdW (solid C), and only the favouring of that solid keeps this from counting. How much of it would form wasn't calculated. The precursor's carbon has no sink in the model's main runs, so any that stays shuts the face, and limits the growth by assumption. A lack of deposition by the precursor alone, or a window's upper end, is therefore no sign that it's stable. In the other limit, if its carbon can also become graphite with no barrier, which may be too easy, the precursor alone first goes on depositing at 275 °C in rev-vdW-DF2. Only bare C atoms and chains become graphite, so any other fragments can jam the face, and delay that by over 100 K. Growth counts as self-limited at 150 to 550 °C in RPBE, though it's unlimited at a lower temperature. Only thresholds tell the two apart, so it may still rise in step with the dose. At 300 °C in r²SCAN+rVV10 the cycles don't settle, but swing, and their mean is given. Such swings need the model's uniform layer, and may not be real.", "RPBE": 348.0}, {"member": "Rh(MeCp)(chd)", "note": "None up to 923 K in rev-vdW-DF2, r²SCAN+rVV10, optB88-vdW and RPBE. The cycles already deposit from 873 K in optB88-vdW (solid C), and only the favouring of that solid keeps this from counting. How much of it would form wasn't calculated. The precursor's carbon has no sink in the model's main runs, so any that stays shuts the face, and limits the growth by assumption. A lack of deposition by the precursor alone, or a window's upper end, is therefore no sign that it's stable. In the other limit, if its carbon can also become graphite with no barrier, which may be too easy, the precursor alone first goes on depositing at 375 °C in rev-vdW-DF2. Only bare C atoms and chains become graphite, so any other fragments can jam the face, and delay that by over 100 K."}, {"member": "Rh(acac)(CO)2", "note": "None up to 923 K in rev-vdW-DF2, optB88-vdW and RPBE. The cycles already deposit from 398 K in rev-vdW-DF2 (solid C), 423 K in r²SCAN+rVV10 (solid C) and 398 K in optB88-vdW (solid C), and only the favouring of that solid keeps this from counting. How much of it would form wasn't calculated. The precursor's carbon has no sink in the model's main runs, so any that stays shuts the face, and limits the growth by assumption. A lack of deposition by the precursor alone, or a window's upper end, is therefore no sign that it's stable. In the other limit, if its carbon can also become graphite with no barrier, which may be too easy, the precursor alone first goes on depositing at 150 °C in rev-vdW-DF2. Only bare C atoms and chains become graphite, so any other fragments can jam the face, and delay that by over 100 K. ", "r²SCAN+rVV10": 473.0}, {"member": "Rh(acac)(cod)", "note": "None up to 923 K in rev-vdW-DF2, r²SCAN+rVV10, optB88-vdW and RPBE. The precursor's carbon has no sink in the model's main runs, so any that stays shuts the face, and limits the growth by assumption. A lack of deposition by the precursor alone, or a window's upper end, is therefore no sign that it's stable. In the other limit, if its carbon can also become graphite with no barrier, which may be too easy, the precursor alone first goes on depositing at 375 °C in rev-vdW-DF2. Only bare C atoms and chains become graphite, so any other fragments can jam the face, and delay that by over 100 K."}, {"member": "Rh(acac)3", "note": "None up to 923 K in rev-vdW-DF2, r²SCAN+rVV10, optB88-vdW and RPBE. The precursor's carbon has no sink in the model's main runs, so any that stays shuts the face, and limits the growth by assumption. A lack of deposition by the precursor alone, or a window's upper end, is therefore no sign that it's stable. In the other limit, if its carbon can also become graphite with no barrier, which may be too easy, the precursor alone first goes on depositing at 225 °C in rev-vdW-DF2. Only bare C atoms and chains become graphite, so any other fragments can jam the face, and delay that by over 100 K."}, {"member": "Rh(cod)Cp", "note": "None up to 923 K in rev-vdW-DF2, r²SCAN+rVV10, optB88-vdW and RPBE. The precursor's carbon has no sink in the model's main runs, so any that stays shuts the face, and limits the growth by assumption. A lack of deposition by the precursor alone, or a window's upper end, is therefore no sign that it's stable. In the other limit, if its carbon can also become graphite with no barrier, which may be too easy, the precursor alone first goes on depositing at 375 °C in rev-vdW-DF2. Only bare C atoms and chains become graphite, so any other fragments can jam the face, and delay that by over 100 K."}, {"member": "Rh(hfac)(CO)2", "note": "None up to 923 K in rev-vdW-DF2, optB88-vdW and RPBE. The cycles already deposit from 398 K in rev-vdW-DF2 (solid C), 423 K in r²SCAN+rVV10 (solid C) and 398 K in optB88-vdW (solid C), and only the favouring of that solid keeps this from counting. How much of it would form wasn't calculated. The precursor's carbon has no sink in the model's main runs, so any that stays shuts the face, and limits the growth by assumption. A lack of deposition by the precursor alone, or a window's upper end, is therefore no sign that it's stable. In the other limit, if its carbon can also become graphite with no barrier, which may be too easy, the precursor alone still stops up to 650 °C in rev-vdW-DF2. Other residues, or fragments that don't reach bare C, can still shut the face, so that is no sign of stability either.", "r²SCAN+rVV10": 448.0}, {"member": "RhCl3", "note": "None up to 923 K in r²SCAN+rVV10. The cycles already deposit from 698 K in r²SCAN+rVV10 (solid C), and only the favouring of that solid keeps this from counting. How much of it would form wasn't calculated. In rev-vdW-DF2, if it is as volatile as RhI3, RhCl3's dose is over 10,000 times its vapour pressure at 50 to 575 °C, so it would probably just condense there. The model doesn't let it, so any growth there may be false. ", "optB88-vdW": 523.0, "RPBE": 423.0}, {"member": "RhCp(CO)2", "note": "None up to 923 K in rev-vdW-DF2, r²SCAN+rVV10, optB88-vdW and RPBE. How much of it would form wasn't calculated. The precursor's carbon has no sink in the model's main runs, so any that stays shuts the face, and limits the growth by assumption. A lack of deposition by the precursor alone, or a window's upper end, is therefore no sign that it's stable. In the other limit, if its carbon can also become graphite with no barrier, which may be too easy, the precursor alone first goes on depositing at 400 °C in rev-vdW-DF2. Only bare C atoms and chains become graphite, so any other fragments can jam the face, and delay that by over 100 K. "}, {"member": "RhF6", "note": "None up to 923 K in rev-vdW-DF2, r²SCAN+rVV10, optB88-vdW and RPBE. RhF4 or RhF5 leaves as fast as its vapour pressure in the model allows at 100 °C in rev-vdW-DF2; 150 °C in r²SCAN+rVV10; 150 °C in optB88-vdW. That rate is an upper bound, and the pressure can be several powers of ten off, so any etching, onset or end of growth there is unsure. Up to 400 °C the film is etched as RhF5 in only some functionals (400 °C in RPBE), so that may be their error. Up to 400 °C the film is etched as RhF4 in only some functionals (325 to 375 °C in RPBE), so that may be their error. Near or below the simulated amounts of F*, DFT's layers rebuild the face or react, so their saturation is unsure, and a real face may go on reacting."}, {"member": "RhH(CO)4", "note": "Perhaps lower in rev-vdW-DF2, optB88-vdW and RPBE. The precursor's carbon has no sink in the model's main runs, so any that stays shuts the face, and limits the growth by assumption. A lack of deposition by the precursor alone, or a window's upper end, is therefore no sign that it's stable. In the other limit, if its carbon can also become graphite with no barrier, which may be too easy, the precursor alone first goes on depositing at 75 °C in rev-vdW-DF2. Only bare C atoms and chains become graphite, so any other fragments can jam the face, and delay that by over 100 K.", "optB88-vdW": 323.0, "RPBE": 323.0}, {"member": "RhH(PF3)4", "note": "None up to 923 K in rev-vdW-DF2, optB88-vdW and RPBE. Perhaps lower in r²SCAN+rVV10. How much of it would form wasn't calculated.", "r²SCAN+rVV10": 323.0}, {"member": "[RhCl(CO)2]2", "note": "With shared crowding, 523 K. At 125 °C rev-vdW-DF2 favours solid C after [RhCl(CO)2]2, by 0.12 eV an atom. The model keeps such atoms on top, for another dose to remove, so a real film may be less pure, or that solid. The precursor's carbon has no sink in the model's main runs, so any that stays shuts the face, and limits the growth by assumption. A lack of deposition by the precursor alone, or a window's upper end, is therefore no sign that it's stable. In the other limit, if its carbon can also become graphite with no barrier, which may be too easy, the precursor alone first goes on depositing at 250 °C in rev-vdW-DF2. Only bare C atoms and chains become graphite, so any other fragments can jam the face, and delay that by over 100 K. RhCl3 (which is assumed to be as volatile as RhI3) leaves as fast as its vapour pressure in the model allows at 475 to 650 °C in rev-vdW-DF2; 550 to 650 °C in r²SCAN+rVV10; 525 to 650 °C in optB88-vdW. That rate is an upper bound, and the pressure can be several powers of ten off, so any etching, onset or end of growth there is unsure. At 200 °C in rev-vdW-DF2; 275 °C in r²SCAN+rVV10 the cycles don't settle, but swing, and their mean is given. Such swings need the model's uniform layer, and may not be real.", "r²SCAN+rVV10": 423.0, "RPBE": 423.0}, {"member": "[RhCl(PF3)2]2", "note": "With shared crowding, none. RhCl3 (which is assumed to be as volatile as RhI3) leaves as fast as its vapour pressure in the model allows at 550 to 625 °C in r²SCAN+rVV10; 525 °C in optB88-vdW. That rate is an upper bound, and the pressure can be several powers of ten off, so any etching, onset or end of growth there is unsure. At 100 °C in rev-vdW-DF2; 100 °C in optB88-vdW the cycles don't settle, but swing, and their mean is given. Such swings need the model's uniform layer, and may not be real.", "r²SCAN+rVV10": 398.0, "optB88-vdW": 348.0, "RPBE": 548.0}]}, {"quantity": "the lowest temperature at which the precursor by itself goes on depositing its metal, or a carbide, nitride, oxide or phosphide of it, in K", "methods_and_checks": ["Our own mean-field simulations of thermal ALD on one face of the film, every 25 °C from 50 to 650 °C, with rate constants from plane-wave DFT: rev-vdW-DF2's structures and vibrations, and each functional's single points. Doses are 10 Pa of the precursor for 2 s and 100 Pa of each co-reactant for 10 s. optB88-vdW is close kin to rev-vdW-DF2, and RPBE has no dispersion, which can give a molecule a false barrier to landing. The model has only the film's own surface and buries free carbon only where a quantity says so, so it can miss the decomposition that ends a real window. It assumes that by-products never return, so that an uphill cycle can run, that a dose of Si or B limits itself, and that just one layer of a compound film can react in a cycle, and mixes freely. It also assumes that H and a co-reactant's own species don't crowd the precursor's, though in DFT's layers they do. Many windows rest on that, so a note gives rev-vdW-DF2's value with shared crowding where it differs. Each cycle has its own list of steps, whose choice can change a carbon-bearing precursor's growth hundreds of times, and decide whether there is any. A full layer can jam, since a step's products need their whole size in it, which can give a false lack of growth. Growth can be very sensitive to those sizes: making one residue 7% smaller cut one cycle's a hundredfold, and giving fragments that differ only in H their own sizes, in place of one, moved some onsets by over 200 K, in several functionals alike. Growth counts as the film's where it's near its composition, the precursor doesn't go on depositing with its residues, and no one foreign solid stays favoured, with over one atom a nm² of its foreign elements on the face, through all the doses (in unlimited growth, the precursor's) of the last cycle, or of most of the last ones where they swing. One usually is after some dose, so a real film may be impure. Growth doesn't count as self-limited where a longer dose of the precursor, or of a co-reactant with Al or Zn, was found to raise the deposit steeply, to several layers. All four functionals put every checked deposition from a halide, a carbonyl or RuO4 too far uphill, by about half of its enthalpy's mean size, so a lack of growth, or etching, may be false even where they agree. This model missed our pass mark against published processes (70% of each outcome right, and temperatures within 50 K, better than guessing their median and 75% in order). So did an earlier version, whose cases guided its changes. It ran at its own doses, on flat faces, and is fitted to no case, but wasn't built blind to any. Growth counted, self-limited or not, at any temperature that the paper tried, unless one foreign solid stayed favoured. The figures are rev-vdW-DF2's. Its new cases are too few for a pass. Of 6 processes that grew the metal, it grew it in 3, but all of those are just old cases with one more dose. In 6 that grew an oxide or a nitride, it grew no metal, but nothing else either. For 7 precursors, its temperatures of decomposition were a mean 219 K from the published ones (42% of the absolute temperature; +162 K with its sign), or 120 K (23%; +40 K) if their carbon can become graphite, against 85 K for guessing their median. Many of the published ones are only upper bounds, and one is disputed. On the old cases, which are no test of the changes, it grew the metal in 19 of the 24 that did (RPBE in 4, and rev-vdW-DF2 in 2 if every adsorbate crowds every other), and wrongly in 3 of the 11 that didn't. It was off by 78 K (16%; +58 K) in 18 lowest reported temperatures of growth, against 47 K for guessing, and by 267 K (50%; +255 K) in 8 of decomposition, or 126 K (24%; +37 K) with graphite, against 86 K. Temperatures outside 50 to 650 °C count as those ends, and without graphite 9 of the 15 precursors didn't decompose below 650 °C. Most of the processes that grew the metal burn the ligands of Ru, Rh or Ir, and none confirms the model's growth from a chloride, or of a silicide or an aluminide. The model also missed our pass mark on published processes for Co, Cu, Ni, Pt, W and four nitrides, with no silicide or aluminide among them. They were listed beforehand, but the model was then changed after runs on closely related cycles, and a few weren't calculated. In rev-vdW-DF2 it grew the metal in 13 of 15 that did (7 if every adsorbate crowds every other, and 4 in RPBE), though two of those were only a Cu precursor's own decomposition. The count stayed at 13 until more of nitrogen's steps were added, which made it 14, but that came after these results had been seen, so the gain is no test. It grew the metal in just 2 of 12 more that had been set aside as poorer tests. It grew a conducting nitride in 2 of 10 that did, and only from 450 °C. Of 28 that gave an oxide, another nitride or nothing, it wrongly grew the conductor in 11 (4 with that crowding), and nothing in 14. With O₂ or O₃ as the only co-reactant, all 12 processes of Co, Cu, Ni and W really gave oxides, but it gave the metal in 7. It was off by a mean 122 K (23% of the absolute temperature; +89 K with its sign) in 11 lowest reported temperatures of growth, most of all on the nitrides, against 79 K for guessing their median. In 11 temperatures of decomposition, many only bounds and none on Cu or Ni, it was off by 264 K (51%; +264 K), or 135 K (26%; +84 K) with graphite, against 66 K. Those figures count as 650 °C the 2 that didn't grow below that, and the 7 that didn't decompose (1 with graphite)."], "members": [{"member": "Rh(C2H4)2(acac)", "note": "No temperature can be given in rev-vdW-DF2, r²SCAN+rVV10, optB88-vdW and RPBE. The precursor's carbon has no sink in the model's main runs, so any that stays shuts the face, and limits the growth by assumption. A lack of deposition by the precursor alone, or a window's upper end, is therefore no sign that it's stable. In the other limit, if its carbon can also become graphite with no barrier, which may be too easy, the precursor alone first goes on depositing at 150 °C in rev-vdW-DF2. Only bare C atoms and chains become graphite, so any other fragments can jam the face, and delay that by over 100 K."}, {"member": "Rh(C2H4)2Cp", "note": "No temperature can be given in rev-vdW-DF2, r²SCAN+rVV10, optB88-vdW and RPBE. The precursor's carbon has no sink in the model's main runs, so any that stays shuts the face, and limits the growth by assumption. A lack of deposition by the precursor alone, or a window's upper end, is therefore no sign that it's stable. In the other limit, if its carbon can also become graphite with no barrier, which may be too easy, the precursor alone first goes on depositing at 350 °C in rev-vdW-DF2. Only bare C atoms and chains become graphite, so any other fragments can jam the face, and delay that by over 100 K."}, {"member": "Rh(CH2CHCH2)(CO)2", "note": "With shared crowding, 473 K. The precursor's carbon has no sink in the model's main runs, so any that stays shuts the face, and limits the growth by assumption. A lack of deposition by the precursor alone, or a window's upper end, is therefore no sign that it's stable. In the other limit, if its carbon can also become graphite with no barrier, which may be too easy, the precursor alone first goes on depositing at 200 °C in rev-vdW-DF2. Only bare C atoms and chains become graphite, so any other fragments can jam the face, and delay that by over 100 K.", "rev-vdW-DF2": 498.0, "r²SCAN+rVV10": 498.0, "optB88-vdW": 473.0, "RPBE": 473.0}, {"member": "Rh(CH2CHCH2)3", "note": "No temperature can be given in RPBE. With shared crowding, 698 K. As the precursor lands, a ligand already lets go of much of its hold on the metal, so its binding includes that, and its first barriers aren't those of the whole molecule. Whether a search finds such a form is partly chance, and can make similar precursors' binding differ by over 2 eV. The precursor's carbon has no sink in the model's main runs, so any that stays shuts the face, and limits the growth by assumption. A lack of deposition by the precursor alone, or a window's upper end, is therefore no sign that it's stable. In the other limit, if its carbon can also become graphite with no barrier, which may be too easy, the precursor alone first goes on depositing at 175 °C in rev-vdW-DF2. Only bare C atoms and chains become graphite, so any other fragments can jam the face, and delay that by over 100 K.", "rev-vdW-DF2": 673.0, "r²SCAN+rVV10": 698.0, "optB88-vdW": 573.0}, {"member": "Rh(CH2CHCHCH2)Cp", "note": "No temperature can be given in RPBE. As the precursor lands, a ligand already lets go of much of its hold on the metal, so its binding includes that, and its first barriers aren't those of the whole molecule. Whether a search finds such a form is partly chance, and can make similar precursors' binding differ by over 2 eV. The precursor's carbon has no sink in the model's main runs, so any that stays shuts the face, and limits the growth by assumption. A lack of deposition by the precursor alone, or a window's upper end, is therefore no sign that it's stable. In the other limit, if its carbon can also become graphite with no barrier, which may be too easy, the precursor alone first goes on depositing at 450 °C in rev-vdW-DF2. Only bare C atoms and chains become graphite, so any other fragments can jam the face, and delay that by over 100 K.", "rev-vdW-DF2": 823.0, "r²SCAN+rVV10": 848.0, "optB88-vdW": 798.0}, {"member": "Rh(EtCp)(CO)2", "note": "With shared crowding, 673 K. The precursor's carbon has no sink in the model's main runs, so any that stays shuts the face, and limits the growth by assumption. A lack of deposition by the precursor alone, or a window's upper end, is therefore no sign that it's stable. In the other limit, if its carbon can also become graphite with no barrier, which may be too easy, the precursor alone first goes on depositing at 325 °C in rev-vdW-DF2. Only bare C atoms and chains become graphite, so any other fragments can jam the face, and delay that by over 100 K.", "rev-vdW-DF2": 773.0, "r²SCAN+rVV10": 823.0, "optB88-vdW": 673.0, "RPBE": 348.0}, {"member": "Rh(EtCp)(chd)", "note": "No temperature can be given in rev-vdW-DF2, r²SCAN+rVV10, optB88-vdW and RPBE. The precursor's carbon has no sink in the model's main runs, so any that stays shuts the face, and limits the growth by assumption. A lack of deposition by the precursor alone, or a window's upper end, is therefore no sign that it's stable. In the other limit, if its carbon can also become graphite with no barrier, which may be too easy, the precursor alone first goes on depositing at 325 °C in rev-vdW-DF2. Only bare C atoms and chains become graphite, so any other fragments can jam the face, and delay that by over 100 K."}, {"member": "Rh(EtCp)(cod)", "note": "No temperature can be given in rev-vdW-DF2, r²SCAN+rVV10, optB88-vdW and RPBE. The precursor's carbon has no sink in the model's main runs, so any that stays shuts the face, and limits the growth by assumption. A lack of deposition by the precursor alone, or a window's upper end, is therefore no sign that it's stable. In the other limit, if its carbon can also become graphite with no barrier, which may be too easy, the precursor alone first goes on depositing at 325 °C in rev-vdW-DF2. Only bare C atoms and chains become graphite, so any other fragments can jam the face, and delay that by over 100 K."}, {"member": "Rh(Me-amd)(CO)2", "note": "The precursor's carbon has no sink in the model's main runs, so any that stays shuts the face, and limits the growth by assumption. A lack of deposition by the precursor alone, or a window's upper end, is therefore no sign that it's stable. In the other limit, if its carbon can also become graphite with no barrier, which may be too easy, the precursor alone first goes on depositing at 275 °C in rev-vdW-DF2. Only bare C atoms and chains become graphite, so any other fragments can jam the face, and delay that by over 100 K.", "rev-vdW-DF2": 548.0, "r²SCAN+rVV10": 573.0, "optB88-vdW": 548.0}, {"member": "Rh(MeCp)(chd)", "note": "No temperature can be given in rev-vdW-DF2, r²SCAN+rVV10 and RPBE. The precursor's carbon has no sink in the model's main runs, so any that stays shuts the face, and limits the growth by assumption. A lack of deposition by the precursor alone, or a window's upper end, is therefore no sign that it's stable. In the other limit, if its carbon can also become graphite with no barrier, which may be too easy, the precursor alone first goes on depositing at 375 °C in rev-vdW-DF2. Only bare C atoms and chains become graphite, so any other fragments can jam the face, and delay that by over 100 K.", "optB88-vdW": 848.0}, {"member": "Rh(acac)(CO)2", "note": "No temperature can be given in RPBE. The precursor's carbon has no sink in the model's main runs, so any that stays shuts the face, and limits the growth by assumption. A lack of deposition by the precursor alone, or a window's upper end, is therefore no sign that it's stable. In the other limit, if its carbon can also become graphite with no barrier, which may be too easy, the precursor alone first goes on depositing at 150 °C in rev-vdW-DF2. Only bare C atoms and chains become graphite, so any other fragments can jam the face, and delay that by over 100 K.", "rev-vdW-DF2": 523.0, "r²SCAN+rVV10": 548.0, "optB88-vdW": 473.0}, {"member": "Rh(acac)(cod)", "note": "No temperature can be given in rev-vdW-DF2, r²SCAN+rVV10, optB88-vdW and RPBE. The precursor's carbon has no sink in the model's main runs, so any that stays shuts the face, and limits the growth by assumption. A lack of deposition by the precursor alone, or a window's upper end, is therefore no sign that it's stable. In the other limit, if its carbon can also become graphite with no barrier, which may be too easy, the precursor alone first goes on depositing at 375 °C in rev-vdW-DF2. Only bare C atoms and chains become graphite, so any other fragments can jam the face, and delay that by over 100 K."}, {"member": "Rh(acac)3", "note": "No temperature can be given in rev-vdW-DF2, r²SCAN+rVV10, optB88-vdW and RPBE. The precursor's carbon has no sink in the model's main runs, so any that stays shuts the face, and limits the growth by assumption. A lack of deposition by the precursor alone, or a window's upper end, is therefore no sign that it's stable. In the other limit, if its carbon can also become graphite with no barrier, which may be too easy, the precursor alone first goes on depositing at 225 °C in rev-vdW-DF2. Only bare C atoms and chains become graphite, so any other fragments can jam the face, and delay that by over 100 K."}, {"member": "Rh(cod)Cp", "note": "No temperature can be given in rev-vdW-DF2, r²SCAN+rVV10, optB88-vdW and RPBE. The precursor's carbon has no sink in the model's main runs, so any that stays shuts the face, and limits the growth by assumption. A lack of deposition by the precursor alone, or a window's upper end, is therefore no sign that it's stable. In the other limit, if its carbon can also become graphite with no barrier, which may be too easy, the precursor alone first goes on depositing at 375 °C in rev-vdW-DF2. Only bare C atoms and chains become graphite, so any other fragments can jam the face, and delay that by over 100 K."}, {"member": "Rh(hfac)(CO)2", "note": "No temperature can be given in rev-vdW-DF2, r²SCAN+rVV10, optB88-vdW and RPBE. The precursor's carbon has no sink in the model's main runs, so any that stays shuts the face, and limits the growth by assumption. A lack of deposition by the precursor alone, or a window's upper end, is therefore no sign that it's stable. In the other limit, if its carbon can also become graphite with no barrier, which may be too easy, the precursor alone still stops up to 650 °C in rev-vdW-DF2. Other residues, or fragments that don't reach bare C, can still shut the face, so that is no sign of stability either."}, {"member": "RhCl3", "note": "In rev-vdW-DF2, if it is as volatile as RhI3, RhCl3's dose is over 10,000 times its vapour pressure at 50 to 575 °C, so it would probably just condense there. The model doesn't let it, so any growth there may be false.", "rev-vdW-DF2": 523.0, "r²SCAN+rVV10": 573.0, "optB88-vdW": 523.0, "RPBE": 423.0}, {"member": "RhCp(CO)2", "note": "No temperature can be given in rev-vdW-DF2, r²SCAN+rVV10, optB88-vdW and RPBE. The precursor's carbon has no sink in the model's main runs, so any that stays shuts the face, and limits the growth by assumption. A lack of deposition by the precursor alone, or a window's upper end, is therefore no sign that it's stable. In the other limit, if its carbon can also become graphite with no barrier, which may be too easy, the precursor alone first goes on depositing at 400 °C in rev-vdW-DF2. Only bare C atoms and chains become graphite, so any other fragments can jam the face, and delay that by over 100 K."}, {"member": "RhF6", "note": "None up to 923 K in rev-vdW-DF2, r²SCAN+rVV10, optB88-vdW and RPBE. RhF4 or RhF5 leaves as fast as its vapour pressure in the model allows at 100 °C in rev-vdW-DF2; 150 °C in r²SCAN+rVV10; 150 °C in optB88-vdW. That rate is an upper bound, and the pressure can be several powers of ten off, so any etching, onset or end of growth there is unsure. Near or below the simulated amounts of F*, DFT's layers rebuild the face or react, so their saturation is unsure, and a real face may go on reacting."}, {"member": "RhH(CO)4", "note": "Perhaps lower in optB88-vdW and RPBE. The precursor's carbon has no sink in the model's main runs, so any that stays shuts the face, and limits the growth by assumption. A lack of deposition by the precursor alone, or a window's upper end, is therefore no sign that it's stable. In the other limit, if its carbon can also become graphite with no barrier, which may be too easy, the precursor alone first goes on depositing at 75 °C in rev-vdW-DF2. Only bare C atoms and chains become graphite, so any other fragments can jam the face, and delay that by over 100 K.", "rev-vdW-DF2": 348.0, "optB88-vdW": 323.0, "RPBE": 323.0}, {"member": "RhH(PF3)4", "note": "None up to 923 K in RPBE. Perhaps lower in rev-vdW-DF2, r²SCAN+rVV10 and optB88-vdW.", "rev-vdW-DF2": 323.0, "r²SCAN+rVV10": 323.0, "optB88-vdW": 323.0}, {"member": "[RhCl(CO)2]2", "note": "The precursor's carbon has no sink in the model's main runs, so any that stays shuts the face, and limits the growth by assumption. A lack of deposition by the precursor alone, or a window's upper end, is therefore no sign that it's stable. In the other limit, if its carbon can also become graphite with no barrier, which may be too easy, the precursor alone first goes on depositing at 250 °C in rev-vdW-DF2. Only bare C atoms and chains become graphite, so any other fragments can jam the face, and delay that by over 100 K. RhCl3 (which is assumed to be as volatile as RhI3) leaves as fast as its vapour pressure in the model allows at 475 to 650 °C in rev-vdW-DF2; 550 to 650 °C in r²SCAN+rVV10; 525 to 650 °C in optB88-vdW. That rate is an upper bound, and the pressure can be several powers of ten off, so any etching, onset or end of growth there is unsure.", "rev-vdW-DF2": 523.0, "r²SCAN+rVV10": 573.0, "optB88-vdW": 523.0, "RPBE": 423.0}, {"member": "[RhCl(PF3)2]2", "note": "RhCl3 (which is assumed to be as volatile as RhI3) leaves as fast as its vapour pressure in the model allows at 550 to 625 °C in r²SCAN+rVV10; 525 °C in optB88-vdW. That rate is an upper bound, and the pressure can be several powers of ten off, so any etching, onset or end of growth there is unsure.", "rev-vdW-DF2": 648.0, "r²SCAN+rVV10": 698.0, "optB88-vdW": 623.0, "RPBE": 548.0}]}, {"quantity": "the lowest temperature at which one dose of the precursor by itself leaves a C atom a nm² in broken ligands, in K", "methods_and_checks": ["Our own mean-field simulations of thermal ALD on one face of the film, every 25 °C from 50 to 650 °C, with rate constants from plane-wave DFT: rev-vdW-DF2's structures and vibrations, and each functional's single points. Doses are 10 Pa of the precursor for 2 s and 100 Pa of each co-reactant for 10 s. optB88-vdW is close kin to rev-vdW-DF2, and RPBE has no dispersion, which can give a molecule a false barrier to landing. The model has only the film's own surface and buries free carbon only where a quantity says so, so it can miss the decomposition that ends a real window. It assumes that by-products never return, so that an uphill cycle can run, that a dose of Si or B limits itself, and that just one layer of a compound film can react in a cycle, and mixes freely. It also assumes that H and a co-reactant's own species don't crowd the precursor's, though in DFT's layers they do. Many windows rest on that, so a note gives rev-vdW-DF2's value with shared crowding where it differs. Each cycle has its own list of steps, whose choice can change a carbon-bearing precursor's growth hundreds of times, and decide whether there is any. A full layer can jam, since a step's products need their whole size in it, which can give a false lack of growth. Growth can be very sensitive to those sizes: making one residue 7% smaller cut one cycle's a hundredfold, and giving fragments that differ only in H their own sizes, in place of one, moved some onsets by over 200 K, in several functionals alike. Growth counts as the film's where it's near its composition, the precursor doesn't go on depositing with its residues, and no one foreign solid stays favoured, with over one atom a nm² of its foreign elements on the face, through all the doses (in unlimited growth, the precursor's) of the last cycle, or of most of the last ones where they swing. One usually is after some dose, so a real film may be impure. Growth doesn't count as self-limited where a longer dose of the precursor, or of a co-reactant with Al or Zn, was found to raise the deposit steeply, to several layers. All four functionals put every checked deposition from a halide, a carbonyl or RuO4 too far uphill, by about half of its enthalpy's mean size, so a lack of growth, or etching, may be false even where they agree. This model missed our pass mark against published processes (70% of each outcome right, and temperatures within 50 K, better than guessing their median and 75% in order). So did an earlier version, whose cases guided its changes. It ran at its own doses, on flat faces, and is fitted to no case, but wasn't built blind to any. Growth counted, self-limited or not, at any temperature that the paper tried, unless one foreign solid stayed favoured. The figures are rev-vdW-DF2's. Its new cases are too few for a pass. Of 6 processes that grew the metal, it grew it in 3, but all of those are just old cases with one more dose. In 6 that grew an oxide or a nitride, it grew no metal, but nothing else either. For 7 precursors, its temperatures of decomposition were a mean 219 K from the published ones (42% of the absolute temperature; +162 K with its sign), or 120 K (23%; +40 K) if their carbon can become graphite, against 85 K for guessing their median. Many of the published ones are only upper bounds, and one is disputed. On the old cases, which are no test of the changes, it grew the metal in 19 of the 24 that did (RPBE in 4, and rev-vdW-DF2 in 2 if every adsorbate crowds every other), and wrongly in 3 of the 11 that didn't. It was off by 78 K (16%; +58 K) in 18 lowest reported temperatures of growth, against 47 K for guessing, and by 267 K (50%; +255 K) in 8 of decomposition, or 126 K (24%; +37 K) with graphite, against 86 K. Temperatures outside 50 to 650 °C count as those ends, and without graphite 9 of the 15 precursors didn't decompose below 650 °C. Most of the processes that grew the metal burn the ligands of Ru, Rh or Ir, and none confirms the model's growth from a chloride, or of a silicide or an aluminide. The model also missed our pass mark on published processes for Co, Cu, Ni, Pt, W and four nitrides, with no silicide or aluminide among them. They were listed beforehand, but the model was then changed after runs on closely related cycles, and a few weren't calculated. In rev-vdW-DF2 it grew the metal in 13 of 15 that did (7 if every adsorbate crowds every other, and 4 in RPBE), though two of those were only a Cu precursor's own decomposition. The count stayed at 13 until more of nitrogen's steps were added, which made it 14, but that came after these results had been seen, so the gain is no test. It grew the metal in just 2 of 12 more that had been set aside as poorer tests. It grew a conducting nitride in 2 of 10 that did, and only from 450 °C. Of 28 that gave an oxide, another nitride or nothing, it wrongly grew the conductor in 11 (4 with that crowding), and nothing in 14. With O₂ or O₃ as the only co-reactant, all 12 processes of Co, Cu, Ni and W really gave oxides, but it gave the metal in 7. It was off by a mean 122 K (23% of the absolute temperature; +89 K with its sign) in 11 lowest reported temperatures of growth, most of all on the nitrides, against 79 K for guessing their median. In 11 temperatures of decomposition, many only bounds and none on Cu or Ni, it was off by 264 K (51%; +264 K), or 135 K (26%; +84 K) with graphite, against 66 K. Those figures count as 650 °C the 2 that didn't grow below that, and the 7 that didn't decompose (1 with graphite)."], "members": [{"member": "Rh(C2H4)2(acac)", "note": "None up to 923 K in RPBE. Perhaps lower in rev-vdW-DF2, r²SCAN+rVV10 and optB88-vdW. The precursor's carbon has no sink in the model's main runs, so any that stays shuts the face, and limits the growth by assumption. A lack of deposition by the precursor alone, or a window's upper end, is therefore no sign that it's stable. In the other limit, if its carbon can also become graphite with no barrier, which may be too easy, the precursor alone first goes on depositing at 150 °C in rev-vdW-DF2. Only bare C atoms and chains become graphite, so any other fragments can jam the face, and delay that by over 100 K.", "rev-vdW-DF2": 323.0, "r²SCAN+rVV10": 323.0, "optB88-vdW": 323.0}, {"member": "Rh(C2H4)2Cp", "note": "None up to 923 K in RPBE. Perhaps lower in rev-vdW-DF2, r²SCAN+rVV10 and optB88-vdW. The precursor's carbon has no sink in the model's main runs, so any that stays shuts the face, and limits the growth by assumption. A lack of deposition by the precursor alone, or a window's upper end, is therefore no sign that it's stable. In the other limit, if its carbon can also become graphite with no barrier, which may be too easy, the precursor alone first goes on depositing at 350 °C in rev-vdW-DF2. Only bare C atoms and chains become graphite, so any other fragments can jam the face, and delay that by over 100 K.", "rev-vdW-DF2": 323.0, "r²SCAN+rVV10": 323.0, "optB88-vdW": 323.0}, {"member": "Rh(CH2CHCH2)(CO)2", "note": "Perhaps lower in rev-vdW-DF2, r²SCAN+rVV10, optB88-vdW and RPBE. The precursor's carbon has no sink in the model's main runs, so any that stays shuts the face, and limits the growth by assumption. A lack of deposition by the precursor alone, or a window's upper end, is therefore no sign that it's stable. In the other limit, if its carbon can also become graphite with no barrier, which may be too easy, the precursor alone first goes on depositing at 200 °C in rev-vdW-DF2. Only bare C atoms and chains become graphite, so any other fragments can jam the face, and delay that by over 100 K.", "rev-vdW-DF2": 323.0, "r²SCAN+rVV10": 323.0, "optB88-vdW": 323.0, "RPBE": 323.0}, {"member": "Rh(CH2CHCH2)3", "note": "Perhaps lower in rev-vdW-DF2, r²SCAN+rVV10, optB88-vdW and RPBE. As the precursor lands, a ligand already lets go of much of its hold on the metal, so its binding includes that, and its first barriers aren't those of the whole molecule. Whether a search finds such a form is partly chance, and can make similar precursors' binding differ by over 2 eV. The precursor's carbon has no sink in the model's main runs, so any that stays shuts the face, and limits the growth by assumption. A lack of deposition by the precursor alone, or a window's upper end, is therefore no sign that it's stable. In the other limit, if its carbon can also become graphite with no barrier, which may be too easy, the precursor alone first goes on depositing at 175 °C in rev-vdW-DF2. Only bare C atoms and chains become graphite, so any other fragments can jam the face, and delay that by over 100 K.", "rev-vdW-DF2": 323.0, "r²SCAN+rVV10": 323.0, "optB88-vdW": 323.0, "RPBE": 323.0}, {"member": "Rh(CH2CHCHCH2)Cp", "note": "Perhaps lower in rev-vdW-DF2, r²SCAN+rVV10, optB88-vdW and RPBE. As the precursor lands, a ligand already lets go of much of its hold on the metal, so its binding includes that, and its first barriers aren't those of the whole molecule. Whether a search finds such a form is partly chance, and can make similar precursors' binding differ by over 2 eV. The precursor's carbon has no sink in the model's main runs, so any that stays shuts the face, and limits the growth by assumption. A lack of deposition by the precursor alone, or a window's upper end, is therefore no sign that it's stable. In the other limit, if its carbon can also become graphite with no barrier, which may be too easy, the precursor alone first goes on depositing at 450 °C in rev-vdW-DF2. Only bare C atoms and chains become graphite, so any other fragments can jam the face, and delay that by over 100 K.", "rev-vdW-DF2": 323.0, "r²SCAN+rVV10": 323.0, "optB88-vdW": 323.0, "RPBE": 323.0}, {"member": "Rh(EtCp)(CO)2", "note": "Perhaps lower in rev-vdW-DF2, r²SCAN+rVV10, optB88-vdW and RPBE. The precursor's carbon has no sink in the model's main runs, so any that stays shuts the face, and limits the growth by assumption. A lack of deposition by the precursor alone, or a window's upper end, is therefore no sign that it's stable. In the other limit, if its carbon can also become graphite with no barrier, which may be too easy, the precursor alone first goes on depositing at 325 °C in rev-vdW-DF2. Only bare C atoms and chains become graphite, so any other fragments can jam the face, and delay that by over 100 K.", "rev-vdW-DF2": 323.0, "r²SCAN+rVV10": 323.0, "optB88-vdW": 323.0, "RPBE": 323.0}, {"member": "Rh(EtCp)(chd)", "note": "None up to 923 K in RPBE. Perhaps lower in rev-vdW-DF2, r²SCAN+rVV10 and optB88-vdW. The precursor's carbon has no sink in the model's main runs, so any that stays shuts the face, and limits the growth by assumption. A lack of deposition by the precursor alone, or a window's upper end, is therefore no sign that it's stable. In the other limit, if its carbon can also become graphite with no barrier, which may be too easy, the precursor alone first goes on depositing at 325 °C in rev-vdW-DF2. Only bare C atoms and chains become graphite, so any other fragments can jam the face, and delay that by over 100 K.", "rev-vdW-DF2": 323.0, "r²SCAN+rVV10": 323.0, "optB88-vdW": 323.0}, {"member": "Rh(EtCp)(cod)", "note": "None up to 923 K in RPBE. Perhaps lower in rev-vdW-DF2, r²SCAN+rVV10 and optB88-vdW. The precursor's carbon has no sink in the model's main runs, so any that stays shuts the face, and limits the growth by assumption. A lack of deposition by the precursor alone, or a window's upper end, is therefore no sign that it's stable. In the other limit, if its carbon can also become graphite with no barrier, which may be too easy, the precursor alone first goes on depositing at 325 °C in rev-vdW-DF2. Only bare C atoms and chains become graphite, so any other fragments can jam the face, and delay that by over 100 K.", "rev-vdW-DF2": 323.0, "r²SCAN+rVV10": 323.0, "optB88-vdW": 323.0}, {"member": "Rh(Me-amd)(CO)2", "note": "Perhaps lower in rev-vdW-DF2, r²SCAN+rVV10, optB88-vdW and RPBE. The precursor's carbon has no sink in the model's main runs, so any that stays shuts the face, and limits the growth by assumption. A lack of deposition by the precursor alone, or a window's upper end, is therefore no sign that it's stable. In the other limit, if its carbon can also become graphite with no barrier, which may be too easy, the precursor alone first goes on depositing at 275 °C in rev-vdW-DF2. Only bare C atoms and chains become graphite, so any other fragments can jam the face, and delay that by over 100 K.", "rev-vdW-DF2": 323.0, "r²SCAN+rVV10": 323.0, "optB88-vdW": 323.0, "RPBE": 323.0}, {"member": "Rh(MeCp)(chd)", "note": "None up to 923 K in RPBE. Perhaps lower in rev-vdW-DF2, r²SCAN+rVV10 and optB88-vdW. The precursor's carbon has no sink in the model's main runs, so any that stays shuts the face, and limits the growth by assumption. A lack of deposition by the precursor alone, or a window's upper end, is therefore no sign that it's stable. In the other limit, if its carbon can also become graphite with no barrier, which may be too easy, the precursor alone first goes on depositing at 375 °C in rev-vdW-DF2. Only bare C atoms and chains become graphite, so any other fragments can jam the face, and delay that by over 100 K.", "rev-vdW-DF2": 323.0, "r²SCAN+rVV10": 323.0, "optB88-vdW": 323.0}, {"member": "Rh(acac)(CO)2", "note": "Perhaps lower in rev-vdW-DF2, r²SCAN+rVV10, optB88-vdW and RPBE. The precursor's carbon has no sink in the model's main runs, so any that stays shuts the face, and limits the growth by assumption. A lack of deposition by the precursor alone, or a window's upper end, is therefore no sign that it's stable. In the other limit, if its carbon can also become graphite with no barrier, which may be too easy, the precursor alone first goes on depositing at 150 °C in rev-vdW-DF2. Only bare C atoms and chains become graphite, so any other fragments can jam the face, and delay that by over 100 K.", "rev-vdW-DF2": 323.0, "r²SCAN+rVV10": 323.0, "optB88-vdW": 323.0, "RPBE": 323.0}, {"member": "Rh(acac)(cod)", "note": "None up to 923 K in RPBE. Perhaps lower in rev-vdW-DF2, r²SCAN+rVV10 and optB88-vdW. The precursor's carbon has no sink in the model's main runs, so any that stays shuts the face, and limits the growth by assumption. A lack of deposition by the precursor alone, or a window's upper end, is therefore no sign that it's stable. In the other limit, if its carbon can also become graphite with no barrier, which may be too easy, the precursor alone first goes on depositing at 375 °C in rev-vdW-DF2. Only bare C atoms and chains become graphite, so any other fragments can jam the face, and delay that by over 100 K.", "rev-vdW-DF2": 323.0, "r²SCAN+rVV10": 323.0, "optB88-vdW": 323.0}, {"member": "Rh(acac)3", "note": "None up to 923 K in RPBE. Perhaps lower in rev-vdW-DF2, r²SCAN+rVV10 and optB88-vdW. The precursor's carbon has no sink in the model's main runs, so any that stays shuts the face, and limits the growth by assumption. A lack of deposition by the precursor alone, or a window's upper end, is therefore no sign that it's stable. In the other limit, if its carbon can also become graphite with no barrier, which may be too easy, the precursor alone first goes on depositing at 225 °C in rev-vdW-DF2. Only bare C atoms and chains become graphite, so any other fragments can jam the face, and delay that by over 100 K.", "rev-vdW-DF2": 323.0, "r²SCAN+rVV10": 323.0, "optB88-vdW": 323.0}, {"member": "Rh(cod)Cp", "note": "None up to 923 K in RPBE. Perhaps lower in rev-vdW-DF2, r²SCAN+rVV10 and optB88-vdW. The precursor's carbon has no sink in the model's main runs, so any that stays shuts the face, and limits the growth by assumption. A lack of deposition by the precursor alone, or a window's upper end, is therefore no sign that it's stable. In the other limit, if its carbon can also become graphite with no barrier, which may be too easy, the precursor alone first goes on depositing at 375 °C in rev-vdW-DF2. Only bare C atoms and chains become graphite, so any other fragments can jam the face, and delay that by over 100 K.", "rev-vdW-DF2": 323.0, "r²SCAN+rVV10": 323.0, "optB88-vdW": 323.0}, {"member": "Rh(hfac)(CO)2", "note": "Perhaps lower in rev-vdW-DF2 and optB88-vdW. The precursor's carbon has no sink in the model's main runs, so any that stays shuts the face, and limits the growth by assumption. A lack of deposition by the precursor alone, or a window's upper end, is therefore no sign that it's stable. In the other limit, if its carbon can also become graphite with no barrier, which may be too easy, the precursor alone still stops up to 650 °C in rev-vdW-DF2. Other residues, or fragments that don't reach bare C, can still shut the face, so that is no sign of stability either.", "rev-vdW-DF2": 323.0, "r²SCAN+rVV10": 348.0, "optB88-vdW": 323.0, "RPBE": 498.0}, {"member": "RhCp(CO)2", "note": "The precursor's carbon has no sink in the model's main runs, so any that stays shuts the face, and limits the growth by assumption. A lack of deposition by the precursor alone, or a window's upper end, is therefore no sign that it's stable. In the other limit, if its carbon can also become graphite with no barrier, which may be too easy, the precursor alone first goes on depositing at 400 °C in rev-vdW-DF2. Only bare C atoms and chains become graphite, so any other fragments can jam the face, and delay that by over 100 K.", "rev-vdW-DF2": 348.0, "r²SCAN+rVV10": 348.0}, {"member": "RhH(CO)4", "note": "None up to 923 K in rev-vdW-DF2, r²SCAN+rVV10, optB88-vdW and RPBE. The precursor's carbon has no sink in the model's main runs, so any that stays shuts the face, and limits the growth by assumption. A lack of deposition by the precursor alone, or a window's upper end, is therefore no sign that it's stable. In the other limit, if its carbon can also become graphite with no barrier, which may be too easy, the precursor alone first goes on depositing at 75 °C in rev-vdW-DF2. Only bare C atoms and chains become graphite, so any other fragments can jam the face, and delay that by over 100 K."}, {"member": "[RhCl(CO)2]2", "note": "None up to 923 K in rev-vdW-DF2, r²SCAN+rVV10, optB88-vdW and RPBE. The precursor's carbon has no sink in the model's main runs, so any that stays shuts the face, and limits the growth by assumption. A lack of deposition by the precursor alone, or a window's upper end, is therefore no sign that it's stable. In the other limit, if its carbon can also become graphite with no barrier, which may be too easy, the precursor alone first goes on depositing at 250 °C in rev-vdW-DF2. Only bare C atoms and chains become graphite, so any other fragments can jam the face, and delay that by over 100 K. RhCl3 (which is assumed to be as volatile as RhI3) leaves as fast as its vapour pressure in the model allows at 475 to 650 °C in rev-vdW-DF2; 550 to 650 °C in r²SCAN+rVV10; 525 to 650 °C in optB88-vdW. That rate is an upper bound, and the pressure can be several powers of ten off, so any etching, onset or end of growth there is unsure."}]}, {"quantity": "the lowest temperature at which the precursor by itself goes on depositing if its carbon can also become graphite with no barrier, in K", "methods_and_checks": ["Our own mean-field simulations of thermal ALD on one face of the film, every 25 °C from 50 to 650 °C, with rate constants from plane-wave DFT: rev-vdW-DF2's structures and vibrations, and each functional's single points. Doses are 10 Pa of the precursor for 2 s and 100 Pa of each co-reactant for 10 s. optB88-vdW is close kin to rev-vdW-DF2, and RPBE has no dispersion, which can give a molecule a false barrier to landing. The model has only the film's own surface and buries free carbon only where a quantity says so, so it can miss the decomposition that ends a real window. It assumes that by-products never return, so that an uphill cycle can run, that a dose of Si or B limits itself, and that just one layer of a compound film can react in a cycle, and mixes freely. It also assumes that H and a co-reactant's own species don't crowd the precursor's, though in DFT's layers they do. Many windows rest on that, so a note gives rev-vdW-DF2's value with shared crowding where it differs. Each cycle has its own list of steps, whose choice can change a carbon-bearing precursor's growth hundreds of times, and decide whether there is any. A full layer can jam, since a step's products need their whole size in it, which can give a false lack of growth. Growth can be very sensitive to those sizes: making one residue 7% smaller cut one cycle's a hundredfold, and giving fragments that differ only in H their own sizes, in place of one, moved some onsets by over 200 K, in several functionals alike. Growth counts as the film's where it's near its composition, the precursor doesn't go on depositing with its residues, and no one foreign solid stays favoured, with over one atom a nm² of its foreign elements on the face, through all the doses (in unlimited growth, the precursor's) of the last cycle, or of most of the last ones where they swing. One usually is after some dose, so a real film may be impure. Growth doesn't count as self-limited where a longer dose of the precursor, or of a co-reactant with Al or Zn, was found to raise the deposit steeply, to several layers. All four functionals put every checked deposition from a halide, a carbonyl or RuO4 too far uphill, by about half of its enthalpy's mean size, so a lack of growth, or etching, may be false even where they agree. This model missed our pass mark against published processes (70% of each outcome right, and temperatures within 50 K, better than guessing their median and 75% in order). So did an earlier version, whose cases guided its changes. It ran at its own doses, on flat faces, and is fitted to no case, but wasn't built blind to any. Growth counted, self-limited or not, at any temperature that the paper tried, unless one foreign solid stayed favoured. The figures are rev-vdW-DF2's. Its new cases are too few for a pass. Of 6 processes that grew the metal, it grew it in 3, but all of those are just old cases with one more dose. In 6 that grew an oxide or a nitride, it grew no metal, but nothing else either. For 7 precursors, its temperatures of decomposition were a mean 219 K from the published ones (42% of the absolute temperature; +162 K with its sign), or 120 K (23%; +40 K) if their carbon can become graphite, against 85 K for guessing their median. Many of the published ones are only upper bounds, and one is disputed. On the old cases, which are no test of the changes, it grew the metal in 19 of the 24 that did (RPBE in 4, and rev-vdW-DF2 in 2 if every adsorbate crowds every other), and wrongly in 3 of the 11 that didn't. It was off by 78 K (16%; +58 K) in 18 lowest reported temperatures of growth, against 47 K for guessing, and by 267 K (50%; +255 K) in 8 of decomposition, or 126 K (24%; +37 K) with graphite, against 86 K. Temperatures outside 50 to 650 °C count as those ends, and without graphite 9 of the 15 precursors didn't decompose below 650 °C. Most of the processes that grew the metal burn the ligands of Ru, Rh or Ir, and none confirms the model's growth from a chloride, or of a silicide or an aluminide. The model also missed our pass mark on published processes for Co, Cu, Ni, Pt, W and four nitrides, with no silicide or aluminide among them. They were listed beforehand, but the model was then changed after runs on closely related cycles, and a few weren't calculated. In rev-vdW-DF2 it grew the metal in 13 of 15 that did (7 if every adsorbate crowds every other, and 4 in RPBE), though two of those were only a Cu precursor's own decomposition. The count stayed at 13 until more of nitrogen's steps were added, which made it 14, but that came after these results had been seen, so the gain is no test. It grew the metal in just 2 of 12 more that had been set aside as poorer tests. It grew a conducting nitride in 2 of 10 that did, and only from 450 °C. Of 28 that gave an oxide, another nitride or nothing, it wrongly grew the conductor in 11 (4 with that crowding), and nothing in 14. With O₂ or O₃ as the only co-reactant, all 12 processes of Co, Cu, Ni and W really gave oxides, but it gave the metal in 7. It was off by a mean 122 K (23% of the absolute temperature; +89 K with its sign) in 11 lowest reported temperatures of growth, most of all on the nitrides, against 79 K for guessing their median. In 11 temperatures of decomposition, many only bounds and none on Cu or Ni, it was off by 264 K (51%; +264 K), or 135 K (26%; +84 K) with graphite, against 66 K. Those figures count as 650 °C the 2 that didn't grow below that, and the 7 that didn't decompose (1 with graphite)."], "members": [{"member": "Rh(C2H4)2(acac)", "note": "No temperature can be given in RPBE. The precursor's carbon has no sink in the model's main runs, so any that stays shuts the face, and limits the growth by assumption. A lack of deposition by the precursor alone, or a window's upper end, is therefore no sign that it's stable. In the other limit, if its carbon can also become graphite with no barrier, which may be too easy, the precursor alone first goes on depositing at 150 °C in rev-vdW-DF2. Only bare C atoms and chains become graphite, so any other fragments can jam the face, and delay that by over 100 K.", "rev-vdW-DF2": 423.0, "r²SCAN+rVV10": 448.0, "optB88-vdW": 423.0}, {"member": "Rh(C2H4)2Cp", "note": "No temperature can be given in RPBE. The precursor's carbon has no sink in the model's main runs, so any that stays shuts the face, and limits the growth by assumption. A lack of deposition by the precursor alone, or a window's upper end, is therefore no sign that it's stable. In the other limit, if its carbon can also become graphite with no barrier, which may be too easy, the precursor alone first goes on depositing at 350 °C in rev-vdW-DF2. Only bare C atoms and chains become graphite, so any other fragments can jam the face, and delay that by over 100 K.", "rev-vdW-DF2": 623.0, "r²SCAN+rVV10": 648.0, "optB88-vdW": 648.0}, {"member": "Rh(CH2CHCH2)(CO)2", "note": "The precursor's carbon has no sink in the model's main runs, so any that stays shuts the face, and limits the growth by assumption. A lack of deposition by the precursor alone, or a window's upper end, is therefore no sign that it's stable. In the other limit, if its carbon can also become graphite with no barrier, which may be too easy, the precursor alone first goes on depositing at 200 °C in rev-vdW-DF2. Only bare C atoms and chains become graphite, so any other fragments can jam the face, and delay that by over 100 K.", "rev-vdW-DF2": 473.0, "r²SCAN+rVV10": 498.0, "optB88-vdW": 448.0, "RPBE": 448.0}, {"member": "Rh(CH2CHCH2)3", "note": "As the precursor lands, a ligand already lets go of much of its hold on the metal, so its binding includes that, and its first barriers aren't those of the whole molecule. Whether a search finds such a form is partly chance, and can make similar precursors' binding differ by over 2 eV. The precursor's carbon has no sink in the model's main runs, so any that stays shuts the face, and limits the growth by assumption. A lack of deposition by the precursor alone, or a window's upper end, is therefore no sign that it's stable. In the other limit, if its carbon can also become graphite with no barrier, which may be too easy, the precursor alone first goes on depositing at 175 °C in rev-vdW-DF2. Only bare C atoms and chains become graphite, so any other fragments can jam the face, and delay that by over 100 K.", "rev-vdW-DF2": 448.0, "r²SCAN+rVV10": 473.0, "optB88-vdW": 448.0, "RPBE": 423.0}, {"member": "Rh(CH2CHCHCH2)Cp", "note": "As the precursor lands, a ligand already lets go of much of its hold on the metal, so its binding includes that, and its first barriers aren't those of the whole molecule. Whether a search finds such a form is partly chance, and can make similar precursors' binding differ by over 2 eV. The precursor's carbon has no sink in the model's main runs, so any that stays shuts the face, and limits the growth by assumption. A lack of deposition by the precursor alone, or a window's upper end, is therefore no sign that it's stable. In the other limit, if its carbon can also become graphite with no barrier, which may be too easy, the precursor alone first goes on depositing at 450 °C in rev-vdW-DF2. Only bare C atoms and chains become graphite, so any other fragments can jam the face, and delay that by over 100 K.", "rev-vdW-DF2": 723.0, "r²SCAN+rVV10": 773.0, "optB88-vdW": 723.0, "RPBE": 648.0}, {"member": "Rh(EtCp)(CO)2", "note": "The precursor's carbon has no sink in the model's main runs, so any that stays shuts the face, and limits the growth by assumption. A lack of deposition by the precursor alone, or a window's upper end, is therefore no sign that it's stable. In the other limit, if its carbon can also become graphite with no barrier, which may be too easy, the precursor alone first goes on depositing at 325 °C in rev-vdW-DF2. Only bare C atoms and chains become graphite, so any other fragments can jam the face, and delay that by over 100 K.", "rev-vdW-DF2": 598.0, "r²SCAN+rVV10": 648.0, "optB88-vdW": 498.0, "RPBE": 348.0}, {"member": "Rh(EtCp)(chd)", "note": "No temperature can be given in RPBE. The precursor's carbon has no sink in the model's main runs, so any that stays shuts the face, and limits the growth by assumption. A lack of deposition by the precursor alone, or a window's upper end, is therefore no sign that it's stable. In the other limit, if its carbon can also become graphite with no barrier, which may be too easy, the precursor alone first goes on depositing at 325 °C in rev-vdW-DF2. Only bare C atoms and chains become graphite, so any other fragments can jam the face, and delay that by over 100 K.", "rev-vdW-DF2": 598.0, "r²SCAN+rVV10": 623.0, "optB88-vdW": 598.0}, {"member": "Rh(EtCp)(cod)", "note": "No temperature can be given in RPBE. The precursor's carbon has no sink in the model's main runs, so any that stays shuts the face, and limits the growth by assumption. A lack of deposition by the precursor alone, or a window's upper end, is therefore no sign that it's stable. In the other limit, if its carbon can also become graphite with no barrier, which may be too easy, the precursor alone first goes on depositing at 325 °C in rev-vdW-DF2. Only bare C atoms and chains become graphite, so any other fragments can jam the face, and delay that by over 100 K.", "rev-vdW-DF2": 598.0, "r²SCAN+rVV10": 623.0, "optB88-vdW": 623.0}, {"member": "Rh(Me-amd)(CO)2", "note": "The precursor's carbon has no sink in the model's main runs, so any that stays shuts the face, and limits the growth by assumption. A lack of deposition by the precursor alone, or a window's upper end, is therefore no sign that it's stable. In the other limit, if its carbon can also become graphite with no barrier, which may be too easy, the precursor alone first goes on depositing at 275 °C in rev-vdW-DF2. Only bare C atoms and chains become graphite, so any other fragments can jam the face, and delay that by over 100 K.", "rev-vdW-DF2": 548.0, "r²SCAN+rVV10": 573.0, "optB88-vdW": 548.0}, {"member": "Rh(MeCp)(chd)", "note": "No temperature can be given in RPBE. The precursor's carbon has no sink in the model's main runs, so any that stays shuts the face, and limits the growth by assumption. A lack of deposition by the precursor alone, or a window's upper end, is therefore no sign that it's stable. In the other limit, if its carbon can also become graphite with no barrier, which may be too easy, the precursor alone first goes on depositing at 375 °C in rev-vdW-DF2. Only bare C atoms and chains become graphite, so any other fragments can jam the face, and delay that by over 100 K.", "rev-vdW-DF2": 648.0, "r²SCAN+rVV10": 673.0, "optB88-vdW": 648.0}, {"member": "Rh(acac)(CO)2", "note": "The precursor's carbon has no sink in the model's main runs, so any that stays shuts the face, and limits the growth by assumption. A lack of deposition by the precursor alone, or a window's upper end, is therefore no sign that it's stable. In the other limit, if its carbon can also become graphite with no barrier, which may be too easy, the precursor alone first goes on depositing at 150 °C in rev-vdW-DF2. Only bare C atoms and chains become graphite, so any other fragments can jam the face, and delay that by over 100 K.", "rev-vdW-DF2": 423.0, "r²SCAN+rVV10": 448.0, "optB88-vdW": 423.0, "RPBE": 423.0}, {"member": "Rh(acac)(cod)", "note": "No temperature can be given in RPBE. The precursor's carbon has no sink in the model's main runs, so any that stays shuts the face, and limits the growth by assumption. A lack of deposition by the precursor alone, or a window's upper end, is therefore no sign that it's stable. In the other limit, if its carbon can also become graphite with no barrier, which may be too easy, the precursor alone first goes on depositing at 375 °C in rev-vdW-DF2. Only bare C atoms and chains become graphite, so any other fragments can jam the face, and delay that by over 100 K.", "rev-vdW-DF2": 648.0, "r²SCAN+rVV10": 673.0, "optB88-vdW": 723.0}, {"member": "Rh(acac)3", "note": "No temperature can be given in RPBE. The precursor's carbon has no sink in the model's main runs, so any that stays shuts the face, and limits the growth by assumption. A lack of deposition by the precursor alone, or a window's upper end, is therefore no sign that it's stable. In the other limit, if its carbon can also become graphite with no barrier, which may be too easy, the precursor alone first goes on depositing at 225 °C in rev-vdW-DF2. Only bare C atoms and chains become graphite, so any other fragments can jam the face, and delay that by over 100 K.", "rev-vdW-DF2": 498.0, "r²SCAN+rVV10": 498.0, "optB88-vdW": 473.0}, {"member": "Rh(cod)Cp", "note": "No temperature can be given in RPBE. The precursor's carbon has no sink in the model's main runs, so any that stays shuts the face, and limits the growth by assumption. A lack of deposition by the precursor alone, or a window's upper end, is therefore no sign that it's stable. In the other limit, if its carbon can also become graphite with no barrier, which may be too easy, the precursor alone first goes on depositing at 375 °C in rev-vdW-DF2. Only bare C atoms and chains become graphite, so any other fragments can jam the face, and delay that by over 100 K.", "rev-vdW-DF2": 648.0, "r²SCAN+rVV10": 673.0, "optB88-vdW": 673.0}, {"member": "Rh(hfac)(CO)2", "note": "No temperature can be given in rev-vdW-DF2, r²SCAN+rVV10, optB88-vdW and RPBE. The precursor's carbon has no sink in the model's main runs, so any that stays shuts the face, and limits the growth by assumption. A lack of deposition by the precursor alone, or a window's upper end, is therefore no sign that it's stable. In the other limit, if its carbon can also become graphite with no barrier, which may be too easy, the precursor alone still stops up to 650 °C in rev-vdW-DF2. Other residues, or fragments that don't reach bare C, can still shut the face, so that is no sign of stability either."}, {"member": "RhCp(CO)2", "note": "The precursor's carbon has no sink in the model's main runs, so any that stays shuts the face, and limits the growth by assumption. A lack of deposition by the precursor alone, or a window's upper end, is therefore no sign that it's stable. In the other limit, if its carbon can also become graphite with no barrier, which may be too easy, the precursor alone first goes on depositing at 400 °C in rev-vdW-DF2. Only bare C atoms and chains become graphite, so any other fragments can jam the face, and delay that by over 100 K.", "rev-vdW-DF2": 673.0, "r²SCAN+rVV10": 673.0, "optB88-vdW": 673.0, "RPBE": 598.0}, {"member": "RhH(CO)4", "note": "Perhaps lower in optB88-vdW and RPBE. The precursor's carbon has no sink in the model's main runs, so any that stays shuts the face, and limits the growth by assumption. A lack of deposition by the precursor alone, or a window's upper end, is therefore no sign that it's stable. In the other limit, if its carbon can also become graphite with no barrier, which may be too easy, the precursor alone first goes on depositing at 75 °C in rev-vdW-DF2. Only bare C atoms and chains become graphite, so any other fragments can jam the face, and delay that by over 100 K.", "rev-vdW-DF2": 348.0, "optB88-vdW": 323.0, "RPBE": 323.0}, {"member": "[RhCl(CO)2]2", "note": "The precursor's carbon has no sink in the model's main runs, so any that stays shuts the face, and limits the growth by assumption. A lack of deposition by the precursor alone, or a window's upper end, is therefore no sign that it's stable. In the other limit, if its carbon can also become graphite with no barrier, which may be too easy, the precursor alone first goes on depositing at 250 °C in rev-vdW-DF2. Only bare C atoms and chains become graphite, so any other fragments can jam the face, and delay that by over 100 K. RhCl3 (which is assumed to be as volatile as RhI3) leaves as fast as its vapour pressure in the model allows at 475 to 650 °C in rev-vdW-DF2; 550 to 650 °C in r²SCAN+rVV10; 525 to 650 °C in optB88-vdW. That rate is an upper bound, and the pressure can be several powers of ten off, so any etching, onset or end of growth there is unsure.", "rev-vdW-DF2": 523.0, "r²SCAN+rVV10": 573.0, "optB88-vdW": 523.0, "RPBE": 423.0}]}, {"quantity": "the width of the film's window of self-limited growth up to 400 °C, in K (25 for each temperature in it)", "methods_and_checks": ["Our own mean-field simulations of thermal ALD on one face of the film, every 25 °C from 50 to 650 °C, with rate constants from plane-wave DFT: rev-vdW-DF2's structures and vibrations, and each functional's single points. Doses are 10 Pa of the precursor for 2 s and 100 Pa of each co-reactant for 10 s. optB88-vdW is close kin to rev-vdW-DF2, and RPBE has no dispersion, which can give a molecule a false barrier to landing. The model has only the film's own surface and buries free carbon only where a quantity says so, so it can miss the decomposition that ends a real window. It assumes that by-products never return, so that an uphill cycle can run, that a dose of Si or B limits itself, and that just one layer of a compound film can react in a cycle, and mixes freely. It also assumes that H and a co-reactant's own species don't crowd the precursor's, though in DFT's layers they do. Many windows rest on that, so a note gives rev-vdW-DF2's value with shared crowding where it differs. Each cycle has its own list of steps, whose choice can change a carbon-bearing precursor's growth hundreds of times, and decide whether there is any. A full layer can jam, since a step's products need their whole size in it, which can give a false lack of growth. Growth can be very sensitive to those sizes: making one residue 7% smaller cut one cycle's a hundredfold, and giving fragments that differ only in H their own sizes, in place of one, moved some onsets by over 200 K, in several functionals alike. Growth counts as the film's where it's near its composition, the precursor doesn't go on depositing with its residues, and no one foreign solid stays favoured, with over one atom a nm² of its foreign elements on the face, through all the doses (in unlimited growth, the precursor's) of the last cycle, or of most of the last ones where they swing. One usually is after some dose, so a real film may be impure. Growth doesn't count as self-limited where a longer dose of the precursor, or of a co-reactant with Al or Zn, was found to raise the deposit steeply, to several layers. All four functionals put every checked deposition from a halide, a carbonyl or RuO4 too far uphill, by about half of its enthalpy's mean size, so a lack of growth, or etching, may be false even where they agree. This model missed our pass mark against published processes (70% of each outcome right, and temperatures within 50 K, better than guessing their median and 75% in order). So did an earlier version, whose cases guided its changes. It ran at its own doses, on flat faces, and is fitted to no case, but wasn't built blind to any. Growth counted, self-limited or not, at any temperature that the paper tried, unless one foreign solid stayed favoured. The figures are rev-vdW-DF2's. Its new cases are too few for a pass. Of 6 processes that grew the metal, it grew it in 3, but all of those are just old cases with one more dose. In 6 that grew an oxide or a nitride, it grew no metal, but nothing else either. For 7 precursors, its temperatures of decomposition were a mean 219 K from the published ones (42% of the absolute temperature; +162 K with its sign), or 120 K (23%; +40 K) if their carbon can become graphite, against 85 K for guessing their median. Many of the published ones are only upper bounds, and one is disputed. On the old cases, which are no test of the changes, it grew the metal in 19 of the 24 that did (RPBE in 4, and rev-vdW-DF2 in 2 if every adsorbate crowds every other), and wrongly in 3 of the 11 that didn't. It was off by 78 K (16%; +58 K) in 18 lowest reported temperatures of growth, against 47 K for guessing, and by 267 K (50%; +255 K) in 8 of decomposition, or 126 K (24%; +37 K) with graphite, against 86 K. Temperatures outside 50 to 650 °C count as those ends, and without graphite 9 of the 15 precursors didn't decompose below 650 °C. Most of the processes that grew the metal burn the ligands of Ru, Rh or Ir, and none confirms the model's growth from a chloride, or of a silicide or an aluminide. The model also missed our pass mark on published processes for Co, Cu, Ni, Pt, W and four nitrides, with no silicide or aluminide among them. They were listed beforehand, but the model was then changed after runs on closely related cycles, and a few weren't calculated. In rev-vdW-DF2 it grew the metal in 13 of 15 that did (7 if every adsorbate crowds every other, and 4 in RPBE), though two of those were only a Cu precursor's own decomposition. The count stayed at 13 until more of nitrogen's steps were added, which made it 14, but that came after these results had been seen, so the gain is no test. It grew the metal in just 2 of 12 more that had been set aside as poorer tests. It grew a conducting nitride in 2 of 10 that did, and only from 450 °C. Of 28 that gave an oxide, another nitride or nothing, it wrongly grew the conductor in 11 (4 with that crowding), and nothing in 14. With O₂ or O₃ as the only co-reactant, all 12 processes of Co, Cu, Ni and W really gave oxides, but it gave the metal in 7. It was off by a mean 122 K (23% of the absolute temperature; +89 K with its sign) in 11 lowest reported temperatures of growth, most of all on the nitrides, against 79 K for guessing their median. In 11 temperatures of decomposition, many only bounds and none on Cu or Ni, it was off by 264 K (51%; +264 K), or 135 K (26%; +84 K) with graphite, against 66 K. Those figures count as 650 °C the 2 that didn't grow below that, and the 7 that didn't decompose (1 with graphite)."], "members": [{"member": "Rh(C2H4)2(acac)", "note": "The precursor's carbon has no sink in the model's main runs, so any that stays shuts the face, and limits the growth by assumption. A lack of deposition by the precursor alone, or a window's upper end, is therefore no sign that it's stable. In the other limit, if its carbon can also become graphite with no barrier, which may be too easy, the precursor alone first goes on depositing at 150 °C in rev-vdW-DF2. Only bare C atoms and chains become graphite, so any other fragments can jam the face, and delay that by over 100 K.", "rev-vdW-DF2": 0.0, "optB88-vdW": 0.0, "RPBE": 0.0}, {"member": "Rh(C2H4)2Cp", "note": "The precursor's carbon has no sink in the model's main runs, so any that stays shuts the face, and limits the growth by assumption. A lack of deposition by the precursor alone, or a window's upper end, is therefore no sign that it's stable. In the other limit, if its carbon can also become graphite with no barrier, which may be too easy, the precursor alone first goes on depositing at 350 °C in rev-vdW-DF2. Only bare C atoms and chains become graphite, so any other fragments can jam the face, and delay that by over 100 K.", "rev-vdW-DF2": 0.0, "r²SCAN+rVV10": 0.0, "optB88-vdW": 0.0, "RPBE": 0.0}, {"member": "Rh(CH2CHCH2)(CO)2", "note": "The precursor's carbon has no sink in the model's main runs, so any that stays shuts the face, and limits the growth by assumption. A lack of deposition by the precursor alone, or a window's upper end, is therefore no sign that it's stable. In the other limit, if its carbon can also become graphite with no barrier, which may be too easy, the precursor alone first goes on depositing at 200 °C in rev-vdW-DF2. Only bare C atoms and chains become graphite, so any other fragments can jam the face, and delay that by over 100 K. At 200 °C in rev-vdW-DF2 the cycles don't settle, but swing, and their mean is given. Such swings need the model's uniform layer, and may not be real.", "rev-vdW-DF2": 0.0, "RPBE": 0.0}, {"member": "Rh(CH2CHCH2)3", "note": "With shared crowding, 0 K. At 75 °C rev-vdW-DF2 favours solid C after Rh(CH2CHCH2)3, by 0.43 eV an atom. The model keeps such atoms on top, for another dose to remove, so a real film may be less pure, or that solid. As the precursor lands, a ligand already lets go of much of its hold on the metal, so its binding includes that, and its first barriers aren't those of the whole molecule. Whether a search finds such a form is partly chance, and can make similar precursors' binding differ by over 2 eV. The precursor's carbon has no sink in the model's main runs, so any that stays shuts the face, and limits the growth by assumption. A lack of deposition by the precursor alone, or a window's upper end, is therefore no sign that it's stable. In the other limit, if its carbon can also become graphite with no barrier, which may be too easy, the precursor alone first goes on depositing at 175 °C in rev-vdW-DF2. Only bare C atoms and chains become graphite, so any other fragments can jam the face, and delay that by over 100 K. ", "rev-vdW-DF2": 50.0, "r²SCAN+rVV10": 75.0, "optB88-vdW": 0.0, "RPBE": 0.0}, {"member": "Rh(CH2CHCHCH2)Cp", "note": "As the precursor lands, a ligand already lets go of much of its hold on the metal, so its binding includes that, and its first barriers aren't those of the whole molecule. Whether a search finds such a form is partly chance, and can make similar precursors' binding differ by over 2 eV. The precursor's carbon has no sink in the model's main runs, so any that stays shuts the face, and limits the growth by assumption. A lack of deposition by the precursor alone, or a window's upper end, is therefore no sign that it's stable. In the other limit, if its carbon can also become graphite with no barrier, which may be too easy, the precursor alone first goes on depositing at 450 °C in rev-vdW-DF2. Only bare C atoms and chains become graphite, so any other fragments can jam the face, and delay that by over 100 K. ", "rev-vdW-DF2": 0.0, "r²SCAN+rVV10": 100.0, "RPBE": 0.0}, {"member": "Rh(EtCp)(CO)2", "note": "The precursor's carbon has no sink in the model's main runs, so any that stays shuts the face, and limits the growth by assumption. A lack of deposition by the precursor alone, or a window's upper end, is therefore no sign that it's stable. In the other limit, if its carbon can also become graphite with no barrier, which may be too easy, the precursor alone first goes on depositing at 325 °C in rev-vdW-DF2. Only bare C atoms and chains become graphite, so any other fragments can jam the face, and delay that by over 100 K. Growth counts as self-limited at 125 °C in RPBE, though it's unlimited at a lower temperature. Only thresholds tell the two apart, so it may still rise in step with the dose.", "rev-vdW-DF2": 0.0, "r²SCAN+rVV10": 0.0, "optB88-vdW": 0.0, "RPBE": 0.0}, {"member": "Rh(EtCp)(chd)", "note": "The precursor's carbon has no sink in the model's main runs, so any that stays shuts the face, and limits the growth by assumption. A lack of deposition by the precursor alone, or a window's upper end, is therefore no sign that it's stable. In the other limit, if its carbon can also become graphite with no barrier, which may be too easy, the precursor alone first goes on depositing at 325 °C in rev-vdW-DF2. Only bare C atoms and chains become graphite, so any other fragments can jam the face, and delay that by over 100 K.", "rev-vdW-DF2": 0.0, "r²SCAN+rVV10": 0.0, "optB88-vdW": 0.0, "RPBE": 0.0}, {"member": "Rh(EtCp)(cod)", "note": "The precursor's carbon has no sink in the model's main runs, so any that stays shuts the face, and limits the growth by assumption. A lack of deposition by the precursor alone, or a window's upper end, is therefore no sign that it's stable. In the other limit, if its carbon can also become graphite with no barrier, which may be too easy, the precursor alone first goes on depositing at 325 °C in rev-vdW-DF2. Only bare C atoms and chains become graphite, so any other fragments can jam the face, and delay that by over 100 K.", "rev-vdW-DF2": 0.0, "r²SCAN+rVV10": 0.0, "optB88-vdW": 0.0, "RPBE": 0.0}, {"member": "Rh(Me-amd)(CO)2", "note": "The precursor's carbon has no sink in the model's main runs, so any that stays shuts the face, and limits the growth by assumption. A lack of deposition by the precursor alone, or a window's upper end, is therefore no sign that it's stable. In the other limit, if its carbon can also become graphite with no barrier, which may be too easy, the precursor alone first goes on depositing at 275 °C in rev-vdW-DF2. Only bare C atoms and chains become graphite, so any other fragments can jam the face, and delay that by over 100 K. Growth counts as self-limited at 150 to 550 °C in RPBE, though it's unlimited at a lower temperature. Only thresholds tell the two apart, so it may still rise in step with the dose. At 300 °C in r²SCAN+rVV10 the cycles don't settle, but swing, and their mean is given. Such swings need the model's uniform layer, and may not be real.", "rev-vdW-DF2": 0.0, "r²SCAN+rVV10": 0.0, "optB88-vdW": 0.0, "RPBE": 75.0}, {"member": "Rh(MeCp)(chd)", "note": "The precursor's carbon has no sink in the model's main runs, so any that stays shuts the face, and limits the growth by assumption. A lack of deposition by the precursor alone, or a window's upper end, is therefore no sign that it's stable. In the other limit, if its carbon can also become graphite with no barrier, which may be too easy, the precursor alone first goes on depositing at 375 °C in rev-vdW-DF2. Only bare C atoms and chains become graphite, so any other fragments can jam the face, and delay that by over 100 K.", "rev-vdW-DF2": 0.0, "r²SCAN+rVV10": 0.0, "optB88-vdW": 0.0, "RPBE": 0.0}, {"member": "Rh(acac)(CO)2", "note": "The precursor's carbon has no sink in the model's main runs, so any that stays shuts the face, and limits the growth by assumption. A lack of deposition by the precursor alone, or a window's upper end, is therefore no sign that it's stable. In the other limit, if its carbon can also become graphite with no barrier, which may be too easy, the precursor alone first goes on depositing at 150 °C in rev-vdW-DF2. Only bare C atoms and chains become graphite, so any other fragments can jam the face, and delay that by over 100 K. ", "rev-vdW-DF2": 0.0, "optB88-vdW": 0.0, "RPBE": 0.0}, {"member": "Rh(acac)(cod)", "note": "The precursor's carbon has no sink in the model's main runs, so any that stays shuts the face, and limits the growth by assumption. A lack of deposition by the precursor alone, or a window's upper end, is therefore no sign that it's stable. In the other limit, if its carbon can also become graphite with no barrier, which may be too easy, the precursor alone first goes on depositing at 375 °C in rev-vdW-DF2. Only bare C atoms and chains become graphite, so any other fragments can jam the face, and delay that by over 100 K.", "rev-vdW-DF2": 0.0, "r²SCAN+rVV10": 0.0, "optB88-vdW": 0.0, "RPBE": 0.0}, {"member": "Rh(acac)3", "note": "The precursor's carbon has no sink in the model's main runs, so any that stays shuts the face, and limits the growth by assumption. A lack of deposition by the precursor alone, or a window's upper end, is therefore no sign that it's stable. In the other limit, if its carbon can also become graphite with no barrier, which may be too easy, the precursor alone first goes on depositing at 225 °C in rev-vdW-DF2. Only bare C atoms and chains become graphite, so any other fragments can jam the face, and delay that by over 100 K.", "rev-vdW-DF2": 0.0, "r²SCAN+rVV10": 0.0, "optB88-vdW": 0.0, "RPBE": 0.0}, {"member": "Rh(cod)Cp", "note": "The precursor's carbon has no sink in the model's main runs, so any that stays shuts the face, and limits the growth by assumption. A lack of deposition by the precursor alone, or a window's upper end, is therefore no sign that it's stable. In the other limit, if its carbon can also become graphite with no barrier, which may be too easy, the precursor alone first goes on depositing at 375 °C in rev-vdW-DF2. Only bare C atoms and chains become graphite, so any other fragments can jam the face, and delay that by over 100 K.", "rev-vdW-DF2": 0.0, "r²SCAN+rVV10": 0.0, "optB88-vdW": 0.0, "RPBE": 0.0}, {"member": "Rh(hfac)(CO)2", "note": "The precursor's carbon has no sink in the model's main runs, so any that stays shuts the face, and limits the growth by assumption. A lack of deposition by the precursor alone, or a window's upper end, is therefore no sign that it's stable. In the other limit, if its carbon can also become graphite with no barrier, which may be too easy, the precursor alone still stops up to 650 °C in rev-vdW-DF2. Other residues, or fragments that don't reach bare C, can still shut the face, so that is no sign of stability either.", "rev-vdW-DF2": 0.0, "optB88-vdW": 0.0, "RPBE": 0.0}, {"member": "RhCl3", "note": "In rev-vdW-DF2, if it is as volatile as RhI3, RhCl3's dose is over 10,000 times its vapour pressure at 50 to 575 °C, so it would probably just condense there. The model doesn't let it, so any growth there may be false. ", "rev-vdW-DF2": 0.0, "r²SCAN+rVV10": 0.0, "optB88-vdW": 0.0, "RPBE": 0.0}, {"member": "RhCp(CO)2", "note": "The precursor's carbon has no sink in the model's main runs, so any that stays shuts the face, and limits the growth by assumption. A lack of deposition by the precursor alone, or a window's upper end, is therefore no sign that it's stable. In the other limit, if its carbon can also become graphite with no barrier, which may be too easy, the precursor alone first goes on depositing at 400 °C in rev-vdW-DF2. Only bare C atoms and chains become graphite, so any other fragments can jam the face, and delay that by over 100 K. ", "rev-vdW-DF2": 0.0, "r²SCAN+rVV10": 0.0, "optB88-vdW": 0.0, "RPBE": 0.0}, {"member": "RhF6", "note": "RhF4 or RhF5 leaves as fast as its vapour pressure in the model allows at 100 °C in rev-vdW-DF2; 150 °C in r²SCAN+rVV10; 150 °C in optB88-vdW. That rate is an upper bound, and the pressure can be several powers of ten off, so any etching, onset or end of growth there is unsure. Up to 400 °C the film is etched as RhF5 in only some functionals (400 °C in RPBE), so that may be their error. Up to 400 °C the film is etched as RhF4 in only some functionals (325 to 375 °C in RPBE), so that may be their error. Near or below the simulated amounts of F*, DFT's layers rebuild the face or react, so their saturation is unsure, and a real face may go on reacting.", "rev-vdW-DF2": 0.0, "r²SCAN+rVV10": 0.0, "optB88-vdW": 0.0, "RPBE": 0.0}, {"member": "RhH(CO)4", "note": "The precursor's carbon has no sink in the model's main runs, so any that stays shuts the face, and limits the growth by assumption. A lack of deposition by the precursor alone, or a window's upper end, is therefore no sign that it's stable. In the other limit, if its carbon can also become graphite with no barrier, which may be too easy, the precursor alone first goes on depositing at 75 °C in rev-vdW-DF2. Only bare C atoms and chains become graphite, so any other fragments can jam the face, and delay that by over 100 K.", "rev-vdW-DF2": 0.0, "r²SCAN+rVV10": 0.0, "RPBE": 0.0}, {"member": "RhH(PF3)4", "rev-vdW-DF2": 0.0, "r²SCAN+rVV10": 0.0, "optB88-vdW": 0.0, "RPBE": 0.0}, {"member": "[RhCl(CO)2]2", "note": "With shared crowding, 0 K. At 125 °C rev-vdW-DF2 favours solid C after [RhCl(CO)2]2, by 0.12 eV an atom. The model keeps such atoms on top, for another dose to remove, so a real film may be less pure, or that solid. The precursor's carbon has no sink in the model's main runs, so any that stays shuts the face, and limits the growth by assumption. A lack of deposition by the precursor alone, or a window's upper end, is therefore no sign that it's stable. In the other limit, if its carbon can also become graphite with no barrier, which may be too easy, the precursor alone first goes on depositing at 250 °C in rev-vdW-DF2. Only bare C atoms and chains become graphite, so any other fragments can jam the face, and delay that by over 100 K. RhCl3 (which is assumed to be as volatile as RhI3) leaves as fast as its vapour pressure in the model allows at 475 to 650 °C in rev-vdW-DF2; 550 to 650 °C in r²SCAN+rVV10; 525 to 650 °C in optB88-vdW. That rate is an upper bound, and the pressure can be several powers of ten off, so any etching, onset or end of growth there is unsure. At 200 °C in rev-vdW-DF2; 275 °C in r²SCAN+rVV10 the cycles don't settle, but swing, and their mean is given. Such swings need the model's uniform layer, and may not be real.", "rev-vdW-DF2": 50.0, "r²SCAN+rVV10": 75.0, "RPBE": 0.0}, {"member": "[RhCl(PF3)2]2", "note": "With shared crowding, 0 K. RhCl3 (which is assumed to be as volatile as RhI3) leaves as fast as its vapour pressure in the model allows at 550 to 625 °C in r²SCAN+rVV10; 525 °C in optB88-vdW. That rate is an upper bound, and the pressure can be several powers of ten off, so any etching, onset or end of growth there is unsure. At 100 °C in rev-vdW-DF2; 100 °C in optB88-vdW the cycles don't settle, but swing, and their mean is given. Such swings need the model's uniform layer, and may not be real.", "rev-vdW-DF2": 75.0, "r²SCAN+rVV10": 100.0, "optB88-vdW": 50.0, "RPBE": 0.0}]}]}